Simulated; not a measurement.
{"property": "ideal tensile strength", "host": "Ru", "host_structure": "hcp", "load": "tension along [0 0 0 1]", "guest": "Mn on 1 of 16 Ru sites", "cell": "Ru15Mn", "series": ["The ideal strength of hcp Ru in tension along [0 0 0 1], with a guest on 1 of 16 Ru sites", "The ideal strength of hcp Ru in tension along [0 0 0 1], by its share of Mn on Ru sites"], "definition": "The crystal is stretched along [0 0 0 1], which is z, with its atoms and the other five stresses relaxed. The x axis is along [2 -1 -1 0]. The guests form an ordered, neutral superlattice, whether or not so much would dissolve. Its planes of guests can set the peak, so a random solution's strength may be quite different. The ideal strength is the first peak of the true stress against the engineering strain, along a path that keeps the cell's periodicity and the symmetry that the load leaves. It is an upper bound for a crystal with no defects, and real ones usually fail far below it.", "method": "r²SCAN, PBEsol and RPBE each relaxed the crystal and followed its own path, in VASP 6.6.1 (a patched build), in a cell of 16 atoms with 486 k-points and Methfessel–Paxton smearing of 0.2 eV. All values are from plane waves to 600 eV and the PAW datasets Ru_sv_GW and Mn_sv_GW. Stresses were corrected for the basis's Pulay stress. An optimiser of ours relaxed whatever the load's symmetry leaves free, until what was left should change the stress by about 1% or 0.02 GPa, though a point, even the peak, can be some 6% high where the crystal is about to give way. The highest point was then nudged, within that symmetry, and relaxed again more tightly. A fall of under 2% or 0.12 GPa isn't counted as a peak. The peak is the highest calculated point, so its strain can be off by half a step, and its stress can be about 2% low. The runs had collinear spin, from a moment on the guest. With no load, the cell was also relaxed from a shake, which found nothing over 0.015 eV lower. The pure host that it's compared with was followed in the same supercell, with only the symmetry of the guest's site, so that it too can give way by a soft phonon that those allow. The pure host's path, on its own usual k-mesh, was tested near its highest stress, and further back if it was unstable there. The test took the phonons by finite displacements (Phonopy), at the 18 wavevectors of a supercell of 36 atoms with 216 k-points, and long waves in every direction from the elastic constants under that stress. It misses instabilities at other wavevectors, and any that has healed by that strain. Wavevectors are in the conventional cell's reciprocal vectors. There is no spin–orbit coupling, zero-point motion or temperature.", "known_errors": "Values of this sort haven't been checked against measurements. In a sample of cases, a finer k-mesh with less smearing moved most peaks by under 1%, but several metals' by up to 7%. Where a curve pauses, the mesh can also decide whether that pause counts as the first peak, and so change the value severalfold. Single points in a second code, our DFT code, on the same structures gave most peak stresses within 2%, and all over 1 GPa within 6%. A metal's first slope is less certain than its peak. In tests of a metal with a guest, the finer mesh moved changes from the pure host of under 20% by up to 2 percentage points, so a smaller change means little.", "peak_stress_GPa": {"r2SCAN": 35.0, "PBEsol": 41.3, "RPBE": 32.9}, "agreement": "The methods span 8.4 GPa, or 23% of their mean size.", "strain_at_the_peak_percent": {"r2SCAN": 11.2, "PBEsol": 11.1, "RPBE": 11.0}, "how_the_path_ends": {"r2SCAN, PBEsol and RPBE": "The stress passes through a smooth peak."}, "earlier_instability": "Whether a distortion that the path forbids sets in earlier wasn't tested. In r²SCAN, in the pure host, the path becomes unstable at about 7.2% strain and 34.7 GPa, which is 65% of its highest stress of 53.2 in its own cell, by a soft phonon at q = (0, 0.333, 0). So the guest's cell may not reach its peak either.", "pure_host_peak_stress_on_the_same_k_points_GPa": {"r2SCAN": 45.5, "PBEsol": 47.7, "RPBE": 39.8}, "change_from_the_pure_host_percent": {"r2SCAN": -23.1, "PBEsol": -13.3, "RPBE": -17.4}, "agreement_on_the_change": "The methods agree on the sign. They span 9.8 percentage points, or 55% of their mean size.", "unstrained_crystal": {"space_group": "P-6m2 (187)", "conventional_cell_to_which_the_indices_refer_as_a_mean_over_the_supercell": {"r2SCAN": {"a_ang": 2.698, "c_ang": 4.273, "gamma": 120.0}, "PBEsol": {"a_ang": 2.681, "c_ang": 4.234, "gamma": 120.0}, "RPBE": {"a_ang": 2.727, "c_ang": 4.307, "gamma": 120.0}}, "volume_that_the_guest_adds_good_to_about_1_r2SCAN_ang3": -0.3, "guest_moment_r2SCAN_muB": 3.08, "structure_r2SCAN": {"cell_ang": [[5.396, 0.0, 0.0], [-2.698, 4.673, 0.0], [0.0, 0.0, 8.546]], "atoms_ang": ["Ru 1.347 0.780 3.214", "Ru 0.000 1.558 5.341", "Ru 1.347 0.780 7.468", "Ru -1.356 3.890 1.068", "Ru 0.000 3.113 3.214", "Ru -1.354 3.892 5.341", "Ru 0.000 3.113 7.468", "Ru 2.698 1.566 1.068", "Ru 4.049 0.780 3.214", "Ru 2.698 1.563 5.341", "Ru 4.049 0.780 7.468", "Ru 1.356 3.890 1.068", "Ru 2.698 3.116 3.201", "Ru 1.354 3.892 5.341", "Ru 2.698 3.116 7.481", "Mn 0.000 1.558 1.068"]}}, "path_r2SCAN": {"columns": ["strain_percent", "stress_GPa", "energy_meV_per_atom", "volume_change_percent", "strain_along_x_percent", "strain_along_y_percent", "the_Ru–Ru_bond_that_stretches_most_ang", "moment_muB_per_cell"], "rows": ["0.0 | -0.01 | 0.0 | 0.0 | 0.0 | 0.0 | 2.644 | 0.91", "1.0 | 5.15 | 2.1 | 0.6 | -0.2 | -0.2 | 2.66 | 0.86", "2.5 | 12.4 | 13.0 | 1.5 | -0.5 | -0.5 | 2.685 | 0.79", "5.0 | 23.3 | 50.1 | 3.2 | -0.9 | -0.9 | 2.73 | 0.73", "7.5 | 31.4 | 106.7 | 4.9 | -1.2 | -1.2 | 2.794 | 0.76", "8.8 | 33.8 | 140.1 | 5.7 | -1.4 | -1.4 | 2.851 | 0.77", "10.0 | 34.7 | 175.2 | 6.5 | -1.6 | -1.6 | 2.916 | 0.69", "11.2 | 35.0 | 207.8 | 7.2 | -1.8 | -1.8 | 2.979 | 0.53", "12.5 | 34.6 | 245.8 | 7.9 | -2.1 | -2.1 | 3.047 | 0.25", "15.0 | 34.3 | 314.7 | 9.4 | -2.5 | -2.5 | 3.142 | -0.37", "17.5 | 32.6 | 380.9 | 10.9 | -2.8 | -2.8 | 3.221 | -1.38"]}, "path_PBEsol_strain_percent_and_stress_GPa": "0.0 0.0; 1.0 5.68; 2.5 13.7; 5.0 25.5; 7.5 35.3; 8.8 38.7; 10.0 41.1; 11.1 41.3; 12.5 40.7; 15.0 39.3", "path_RPBE_strain_percent_and_stress_GPa": "0.0 0.0; 1.0 4.79; 2.5 11.5; 5.0 21.3; 7.5 29.2; 8.8 31.7; 10.0 32.5; 11.0 32.9; 12.5 32.3; 15.0 31.8", "at_the_highest_stress_r2SCAN": {"space_group": "P-6m2 (187)", "stresses_xx_yy_zz_yz_xz_xy_GPa_tension_positive": [-0.02, -0.02, 35.0, 0.0, 0.0, 0.0], "bonds_in_the_cell_with_their_lengths_unstrained_and_here_ang": ["6 Ru–Ru: 2.64 to 2.98", "6 Ru–Mn: 2.65 to 2.94", "12 Ru–Ru: 2.65 to 2.93", "6 Ru–Ru: 2.63 to 2.72", "12 Ru–Ru: 2.64 to 2.72", "6 Ru–Ru: 2.64 to 2.67", "3 Ru–Ru: 2.68 to 2.67", "5 more sets", "6 Ru–Ru: 2.70 to 2.64", "3 Ru–Ru: 2.69 to 2.63", "3 Ru–Ru: 2.71 to 2.63"], "structure": {"cell_ang": [[5.299, 0.0, 0.0], [-2.649, 4.589, 0.0], [0.0, 0.0, 9.499]], "atoms_ang": ["Ru 1.331 0.761 3.693", "Ru 0.000 1.530 5.937", "Ru 1.331 0.761 8.180", "Ru -1.313 3.831 1.187", "Ru 0.000 3.066 3.693", "Ru -1.336 3.817 5.937", "Ru 0.000 3.066 8.180", "Ru 2.649 1.516 1.187", "Ru 3.968 0.761 3.693", "Ru 2.649 1.543 5.937", "Ru 3.968 0.761 8.180", "Ru 1.313 3.831 1.187", "Ru 2.649 3.059 3.372", "Ru 1.336 3.817 5.937", "Ru 2.649 3.059 8.501", "Mn 0.000 1.530 1.187"]}}, "run_times": ["r²SCAN relaxation of the crystal, in VASP, 2 runs (2 atoms): 38 to 491 s each on 16 vCPUs (AMD EPYC).", "r²SCAN relaxations of the crystal with its guest, in VASP (16 atoms): 5,292 s on 32 vCPUs (Intel Xeon).", "r²SCAN relaxations along the path, in VASP, 18 runs (16 atoms): 1,295 to 4,302 s each on 32 vCPUs (AMD EPYC, Intel Xeon).", "r²SCAN relaxations along the path, in VASP (2 atoms): 994 s on 16 vCPUs (AMD EPYC).", "r²SCAN phonons and stiffness of the unstrained crystal, in VASP (36 atoms): 9,406 s on 32 vCPUs (AMD EPYC).", "r²SCAN phonons and stiffness of the strained crystal, in VASP, 4 runs (36 atoms): 5,567 to 13,178 s each on 32 vCPUs (AMD EPYC, Intel Xeon).", "r²SCAN relaxation of the crystal, in VASP (16 atoms): 401 s on 32 vCPUs (Intel Xeon).", "PBEsol relaxation of the crystal, in VASP, 2 runs (16 atoms): 425 to 2,437 s each on 32 vCPUs (AMD EPYC).", "PBEsol relaxations along the path, in VASP, 10 runs (16 atoms): 1,251 to 2,968 s each on 32 vCPUs (AMD EPYC, Intel Xeon).", "RPBE relaxation of the crystal, in VASP, 2 runs (16 atoms): 313 to 2,026 s each on 32 vCPUs (AMD EPYC, Intel Xeon).", "RPBE relaxations along the path, in VASP, 11 runs (16 atoms): 1,303 to 2,370 s each on 32 vCPUs (AMD EPYC, Intel Xeon)."]}